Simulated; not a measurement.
{"formula": "Ra2RhNbO6", "space_group": "Fm-3m", "property": "effective masses", "method": {"name": "r²SCAN without spin–orbit coupling or phonons, as the bare bands' conductivity masses, averaged over each edge's carriers at 300 K", "program": "The DFT code and BoltzTraP2 26.3.1", "known_error": "We have no test on the edges of a gap that may lie between d levels, whose masses depend strongly on the functional."}, "notes": ["The distance to the next band is the least at one k-point, among the states within 0.1 eV of the edge.", "Spin–orbit coupling on its heavy atoms can change the masses markedly.", "The remaining notes are on the crystal's structure and ground state.", "Nearly all the compounds of Ra from which the hull is built are copies of like elements' compounds, so a missing competing phase is likelier than usual.", "In our tests on compounds of Rh, Ir, Pd, Pt or Au with oxygen or a halogen, the gap in r²SCAN was typically 30 to 50% narrower than HSE06's, which may itself be too wide."], "caution": "Some of these results are doubtful; see the notes after them.", "values": {"electron_mass_mₑ": 0.43, "electron_density_of_states_mass_mₑ": 4.0, "effective_density_of_conduction_states_at_300_K_per_cm3": 2e+20, "conduction_bottom_at": "Γ", "distance_to_the_next_conduction_band_eV": 0.0, "hole_mass_mₑ": 2.7, "hole_density_of_states_mass_mₑ": 13, "effective_density_of_valence_states_at_300_K_per_cm3": 1.2e+21, "valence_top_at": "X", "distance_to_the_next_valence_band_eV": 0.0}, "structure": {"cell": {"a": 8.201}, "sites": [["Ra", "8c", 0.25, 0.25, 0.25], ["Rh", "4a", 0, 0, 0], ["Nb", "4b", 0.5, 0.5, 0.5], ["O", "24e", 0.2552, 0, 0]], "relaxed_in": "r²SCAN", "starting_structure": "a guess, made by putting other elements into another crystal's structure, with its cell estimated from like compounds, by learned potentials and a fit to DFT's volumes"}, "ground_state": {"method": "r²SCAN", "program": "dft", "energy_above_hull_meV_per_atom": 0, "magnetic_order": "none"}, "notes_on_the_results": {"notes": ["The conduction band comes within 0.02 eV of its bottom at X too.", "Two bands meet at the conduction bottom, to within 5 meV.", "Two bands meet at the valence top, to within 5 meV.", "The gap of these bands, 1.23 eV, is well under HSE06's with spin–orbit coupling, 2.61, but HSE06 can overstate the gaps of such compounds, so either may be the nearer."]}, "run_times": {"this_property": ["r²SCAN single point with band energies, 3 runs (10 atoms, 4×4×4 k-mesh): from 3 s (bands at 1 k-point) to 20 s (bands at 116 k-points) on 4 vCPUs, summing to 29 s.", "r²SCAN single point with band energies, 4 runs (10 atoms, 4×4×4 k-mesh): from 6 s (bands at 243 k-points) to 12 s (bands at 320 k-points) on 16 vCPUs (Intel Xeon), summing to 36 s.", "BoltzTraP2, band interpolation and Boltzmann transport (10 atoms, 5 bands, 593 irreducible k-points): 17 s on 4 vCPUs (AMD EPYC).", "Together these used 13 vCPU-minutes."]}}